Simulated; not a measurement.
{"formula": "K2CmCl5", "space_group": "Pnma", "property": "Bader charges", "method": {"name": "r²SCAN+rVV10, with Bader's analysis of the density", "program": "our DFT code", "known_error": "In our tests on over 100 crystals, our DFT code's and VASP's mean charges of an element differed by 0.01 e in the median, and by about 0.3 e at most, in perchlorates, where our DFT code's match a calculation with all the electrons."}, "notes": ["A Bader charge is not an oxidation state: in a salt it's usually smaller, and in an alloy it also counts how the atoms share the space.", "Our own script averages the atoms' charges, and gives any maximum of the density on a bond between two like atoms of a non-metal or metalloid to those atoms.", "The values leave out spin–orbit coupling.", "The remaining notes are on the crystal's structure and ground state.", "Nearly all the compounds of Cm from which the hull is built are copies of like elements' compounds, so a missing competing phase is likelier than usual.", "The gap of a halide in r²SCAN+rVV10 is typically 25 to 35% too narrow, by our tests.", "With spin–orbit coupling a gap in r²SCAN+rVV10 is usually too narrow, so it needn't be nearer the real one than the gap without.", "r²SCAN+rVV10 can choose the wrong magnetic order, or give one to a crystal that really has none."], "caution": "The crystal's structure or ground state is in some doubt; see the notes after the results.", "values": {"mean_charges_e": {"K": 0.86, "Cm": 2.06, "Cl": -0.76}, "mean_basin_volumes_Å3": {"K": 20.0, "Cm": 18.9, "Cl": 30.7}}, "structure": {"cell": {"a": 12.493, "b": 8.647, "c": 7.86}, "sites": [["K", "8d", 0.1713, 0.006, 0.0565], ["Cm", "4c", 0.0064, 0.25, 0.5783], ["Cl", "4c", 0.0068, 0.25, 0.9293], ["Cl", "4c", 0.1829, 0.25, 0.373], ["Cl", "4c", 0.2928, 0.25, 0.8376], ["Cl", "8d", 0.0767, 0.5444, 0.6688]], "relaxed_in": "r²SCAN+rVV10", "starting_structure": "a guess, made by putting other elements into another crystal's structure, with its cell estimated from like compounds, by learned potentials and a fit to DFT's volumes"}, "ground_state": {"method": "r²SCAN+rVV10", "program": "our DFT code", "energy_above_hull_meV_per_atom": 0, "magnetic_order": "antiferromagnetic"}, "notes_on_the_results": {"notes": ["The remaining notes are on the crystal's structure and ground state.", "The ground state's band edges weren't searched for again with spin–orbit coupling, so its gap with that may be too wide."]}, "run_times": {"this_property": ["Our DFT code, r²SCAN+rVV10 single point with Bader charges (32 atoms, 48 k-points, spin-polarised): 2.4 min on 16 vCPUs (Intel Xeon)."]}}